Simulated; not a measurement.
{"series": "Wet etching by H₂PO₄⁻, with 3 further water molecules: Si(OH)₃ bound to a glass's dopant through O", "what_changes": "the group that leaves", "about": "These values are gathered from the members' own records, and the series may have further members that aren't given here. A pair of members is compared in the methods that have both. The methods disagree on it if two put it in opposite orders, each by more than any stated margin, and it's otherwise too close to tell if one is within that margin. Signs are counted likewise. A percentage is null where the mean size is within the margin. Agreement between methods doesn't show that they're right.", "quantities": [{"quantity": "the free-energy barrier at 25 °C, in kJ/mol, as the largest rise from the separate reactants, their complex or an intermediate", "methods_and_checks": ["Each cluster is a free molecule, whose name gives the bond that breaks after a dash, or as atoms 1 and 2 of its SMILES, and one step's rate isn't a film's etch rate. The functionals' values are def2-TZVPD single points by PySCF 2.15.1, in SMD water unless another continuum is named, on B3LYP-D4's structures, which a learned potential proposed, and with B3LYP-D4's vibrations. Any CCSD(T) is Psi4 1.11's DLPNO, with MP2's correction to the basis limit and ωB97M-V's solvation. The separate reactants are the cluster alone, and the etchant with its waters, each at 1 mol/L but for water, which is pure. Every method's barrier is along the path whose top is the lowest found by ωB97M-V, though it may start from a minimum beside that path, and every method's highest free energy is on that same path, which needn't be the lowest by the other methods. These calculations missed their check against measurements. ωB97M-V's barriers are 13 kJ/mol (17%) off on average for molecules in water, and order 49 of 53 clearly different pairs rightly, but its differences are about as far off as the measured ones are large. Against films' etch rates it's 27 kJ/mol (30%) off for Si, Ge and their compounds, and 44 (54%) too low for metals' oxides. It orders only 24 of 35 clear pairs of films rightly, and wrongly makes nitride faster than silica in dilute HF, and Ge slower than Si in H₂O₂."], "members": [{"member": "Si(OH)₃–OSi(OH)₃", "note": "Associative.", "ωB97M-V": 65.9, "PBE0-D3(BJ)": 68.6, "r²SCAN-D4": 64.6, "LC-ωPBE-D3(BJ)": 64.7, "ωB97M-V in C-PCM": 67.9}, {"member": "Si(OH)₃–OB(OH)₂", "note": "Associative.", "ωB97M-V": 52.8, "PBE0-D3(BJ)": 52.9, "LC-ωPBE-D3(BJ)": 49.4}, {"member": "Si(OH)₃–OB(OH)₃⁻", "note": "Associative. Its record lists a doubt.", "ωB97M-V": 51.9, "PBE0-D3(BJ)": 55.2, "r²SCAN-D4": 52.1, "LC-ωPBE-D3(BJ)": 49.8, "ωB97M-V in C-PCM": 59.3}, {"member": "Si(OH)₃–OAs(OH)₂", "note": "Associative.", "ωB97M-V": 56.7, "PBE0-D3(BJ)": 55.1, "r²SCAN-D4": 47.9, "LC-ωPBE-D3(BJ)": 51.9, "ωB97M-V in C-PCM": 55.3}, {"member": "Si(OH)₃–OGe(OH)₃", "note": "Associative.", "ωB97M-V": 60.7, "PBE0-D3(BJ)": 66.2, "r²SCAN-D4": 57.0, "LC-ωPBE-D3(BJ)": 60.1, "ωB97M-V in C-PCM": 64.3}, {"member": "Si(OH)₃–OSO₂OH", "note": "Associative.", "ωB97M-V": 27.2, "PBE0-D3(BJ)": 31.9, "r²SCAN-D4": 29.9, "LC-ωPBE-D3(BJ)": 28.1, "ωB97M-V in C-PCM": 33.0}]}, {"quantity": "the path's highest free energy above the separate reactants at 25 °C, in kJ/mol", "methods_and_checks": ["Each cluster is a free molecule, whose name gives the bond that breaks after a dash, or as atoms 1 and 2 of its SMILES, and one step's rate isn't a film's etch rate. The functionals' values are def2-TZVPD single points by PySCF 2.15.1, in SMD water unless another continuum is named, on B3LYP-D4's structures, which a learned potential proposed, and with B3LYP-D4's vibrations. Any CCSD(T) is Psi4 1.11's DLPNO, with MP2's correction to the basis limit and ωB97M-V's solvation. The separate reactants are the cluster alone, and the etchant with its waters, each at 1 mol/L but for water, which is pure. Every method's barrier is along the path whose top is the lowest found by ωB97M-V, though it may start from a minimum beside that path, and every method's highest free energy is on that same path, which needn't be the lowest by the other methods. These calculations missed their check against measurements. ωB97M-V's barriers are 13 kJ/mol (17%) off on average for molecules in water, and order 49 of 53 clearly different pairs rightly, but its differences are about as far off as the measured ones are large. Against films' etch rates it's 27 kJ/mol (30%) off for Si, Ge and their compounds, and 44 (54%) too low for metals' oxides. It orders only 24 of 35 clear pairs of films rightly, and wrongly makes nitride faster than silica in dilute HF, and Ge slower than Si in H₂O₂."], "members": [{"member": "Si(OH)₃–OSi(OH)₃", "ωB97M-V": 55.5, "PBE0-D3(BJ)": 49.3, "r²SCAN-D4": 44.0, "LC-ωPBE-D3(BJ)": 53.1, "ωB97M-V in C-PCM": 46.5}, {"member": "Si(OH)₃–OB(OH)₂", "ωB97M-V": 52.8, "PBE0-D3(BJ)": 45.9, "r²SCAN-D4": 41.8, "LC-ωPBE-D3(BJ)": 49.4, "ωB97M-V in C-PCM": 43.9}, {"member": "Si(OH)₃–OB(OH)₃⁻", "ωB97M-V": 46.6, "PBE0-D3(BJ)": 43.2, "r²SCAN-D4": 35.4, "LC-ωPBE-D3(BJ)": 44.8, "ωB97M-V in C-PCM": 43.7}, {"member": "Si(OH)₃–OAs(OH)₂", "ωB97M-V": 56.7, "PBE0-D3(BJ)": 49.4, "r²SCAN-D4": 43.7, "LC-ωPBE-D3(BJ)": 51.7, "ωB97M-V in C-PCM": 48.5}, {"member": "Si(OH)₃–OGe(OH)₃", "ωB97M-V": 52.2, "PBE0-D3(BJ)": 49.4, "r²SCAN-D4": 38.1, "LC-ωPBE-D3(BJ)": 50.0, "ωB97M-V in C-PCM": 46.5}, {"member": "Si(OH)₃–OSO₂OH", "ωB97M-V": -36.3, "PBE0-D3(BJ)": -40.0, "r²SCAN-D4": -41.2, "LC-ωPBE-D3(BJ)": -38.4, "ωB97M-V in C-PCM": -36.8}], "agreement": {"margin": 4.0, "all methods": {"on_each_member's_sign": {"agree": 6, "disagree": 0}, "on_each_pair's_order": {"agree": 6, "disagree": 0, "too_close_to_tell": 9}}, "PBE0-D3(BJ) against ωB97M-V": {"on_each_member's_sign": {"agree": 6, "disagree": 0}, "on_each_pair's_order": {"agree": 8, "disagree": 0, "too_close_to_tell": 7}, "mean_difference": -5.05, "mean_absolute_difference_as_percent_of_the_mean_size": 10.1, "mean_absolute_difference_in_changes_between_members_as_percent_of_their_mean_size": 7.2}, "r²SCAN-D4 against ωB97M-V": {"on_each_member's_sign": {"agree": 6, "disagree": 0}, "on_each_pair's_order": {"agree": 9, "disagree": 0, "too_close_to_tell": 6}, "mean_difference": -11.0, "mean_absolute_difference_as_percent_of_the_mean_size": 21.9, "mean_absolute_difference_in_changes_between_members_as_percent_of_their_mean_size": 10.6}, "LC-ωPBE-D3(BJ) against ωB97M-V": {"on_each_member's_sign": {"agree": 6, "disagree": 0}, "on_each_pair's_order": {"agree": 9, "disagree": 0, "too_close_to_tell": 6}, "mean_difference": -2.82, "mean_absolute_difference_as_percent_of_the_mean_size": 5.6, "mean_absolute_difference_in_changes_between_members_as_percent_of_their_mean_size": 4.1}, "ωB97M-V in C-PCM against ωB97M-V": {"on_each_member's_sign": {"agree": 6, "disagree": 0}, "on_each_pair's_order": {"agree": 6, "disagree": 0, "too_close_to_tell": 9}, "mean_difference": -5.87, "mean_absolute_difference_as_percent_of_the_mean_size": 11.7, "mean_absolute_difference_in_changes_between_members_as_percent_of_their_mean_size": 12.8}}}]}